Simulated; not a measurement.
{"material": "Pnma YF₃(010) on R-3m RbLaO₂(10-14)", "family": "junctions of semiconductors and insulators", "design": {"substrate": "RbLaO2", "film": "YF3", "fit": 1}, "method": "One abrupt interface between two stoichiometric slabs in vacuum, at 0 K, with the film strained to the substrate. Indices are on the axes of each space group's standard setting. Each crystal was relaxed beforehand in r²SCAN+rVV10 in VASP. The learned potential PET-MAD ranked its faces and endings, and with D3 chose the arrangement, and but for magnetic metals and some other magnets set the film's thinning and inner displacements and each slab's far face, which DFT holds as they are. r²SCAN+rVV10 in our DFT code (PAW, 480 eV, dipole correction) relaxed up to 6 Å on each side of the interface, and the same atoms of each slab alone, for up to three pairs of endings. The values are those of the pair with the highest work of separation less the cost of its two cuts, which is the potential's less what the bare slabs gain in DFT. Band edges are those of the unstrained bulk crystals in HSE06, plus any spin–orbit shift from r²SCAN in VASP, lined up by the atoms' potentials in each slab's middle, and followed to the interface along any field there.", "check_against_measurements": {"summary": "The valence offsets were compared with published measurements on 103 pairs, whatever face was measured, and the conduction offsets on 40, many of them derived from measured gaps. They were 0.91 and 0.93 eV off (root mean square). Half of the valence offsets were within 0.38 eV, but 19 missed by over 1 eV, and the worst by 3.9 eV. Sorted afterwards, those with a face that is said to be made neutral by a partly filled plane, or with a warning of a field, did no better than predicting no change, and those with a gap of over 6 eV were about 1.2 eV off. The work and the dipole are unchecked. About a fifth of the library was added after this comparison: most of its magnets, ordered alloys and semimetals, every crystal of over 24 atoms, and those with Pr, Nd or a noble gas.", "properties": {"valence offset": {"bar": "missed, with a mean error in a change of 0.92 eV, against a bar of 0.35 and 1.76 for predicting no change", "least_change_taken_as_resolved": "0.95 eV"}, "conduction offset": {"bar": "missed, with a mean error in a change of 0.70 eV, against a bar of 0.35 and 1.42 for predicting no change", "least_change_taken_as_resolved": "0.95 eV"}}}, "known_limit": "Our DFT code often warns that a k-mesh, which is shifted off Γ, lacks the crystal's symmetry. For 107 bulk crystals with that warning, the HSE06 gaps were within 0.1 eV of VASP's. Its effect on the slabs is untested.", "warnings": ["Nothing tests how far the two crystals would react in time, or whether this interface could be grown. Other faces, endings or oxygen contents can give very different values."], "substrate": {"formula": "RbLaO2", "space_group": "R-3m", "lattice_lengths_A": [3.722, 3.722, 19.47], "face": "(10-14)", "cells_in_the_ending": 1, "outer_planes_before_relaxing": "RbLaO, O at 0.5 Å, RbLaO at 2.8 Å", "on_the_relaxed_bare_face": "each element's outermost atom lies at a depth of 0.0 Å for Rb, 0.1 Å for O and 0.3 Å for La", "hse06_gap_eV": 4.75, "r2scan_rvv10_gap_without_spin_orbit_coupling_eV": 3.78, "spin_orbit_coupling_included": true, "bare_ionisation_energy_eV": 4.5, "bare_electron_affinity_eV": -0.24}, "film": {"formula": "YF3", "space_group": "Pnma", "lattice_lengths_A": [6.37, 6.835, 4.34], "face": "(010)", "cells_in_the_ending": 1, "outer_planes_before_relaxing": "F₂, Y₂F₂ at 1.3 Å, F₂ at 2.6 Å", "on_the_relaxed_bare_face": "each element's outermost atom lies at a depth of 0.0 Å for F and 1.2 Å for Y", "note": "The lattice lengths are the unstrained crystal's, and the bare levels the strained film's.", "hse06_gap_eV": 10.31, "r2scan_rvv10_gap_without_spin_orbit_coupling_eV": 8.72, "spin_orbit_coupling_included": true, "bare_ionisation_energy_eV": 10.76, "bare_electron_affinity_eV": 0.45}, "fit": "3 cells of YF₃(010) on 3 of RbLaO₂(10-14), with [101] along [20-2-1], in 86.9 Å² and 228 atoms; the film is strained by +4.7% and +0.1% in the plane and −1.1% along its normal", "values": {"valence_offset_eV": -3.77, "conduction_offset_eV": 1.8, "work_of_separation_J_per_m2": 0.77, "shortest_distance_across_A": 2.12, "interface_dipole_eV": 2.49, "alignment": "straddling (type I), with the lower conduction edge in RbLaO₂ and the higher valence edge in RbLaO₂"}, "standard_errors": {}, "definitions": {"valence_offset_eV": "The film's valence edge less the substrate's.", "conduction_offset_eV": "The film's conduction edge less the substrate's.", "work_of_separation_J_per_m2": "The energy to part the interface into two relaxed slabs, with the film still strained.", "shortest_distance_across_A": "The shortest distance between an atom of the substrate and one of the film.", "interface_dipole_eV": "How far joining raises the film's levels against the substrate's, from where a common vacuum level puts them."}, "search": ["the learned potential PET-MAD, with D3's dispersion, relaxed 32 placings, and has a work of separation of 0.80 J/m² for this one", "RbLaO₂ ends, before relaxing and in one cell of its face, in RbLaO, O at 0.5 Å, RbLaO at 2.8 Å", "YF₃ ends, before relaxing and in one cell of its face, in F₂, Y₂F₂ at 1.3 Å, F₂ at 2.6 Å"], "other_endings": [], "bonding": "shortest distance across 2.12 Å (Y–O, the film's atom first); contacts within 1.17 times their covalent radii and 0.7 Å of both atoms' shortest: Y–O 2.3 per nm² at 2.12–2.13 Å, F–La 3.5 per nm² at 2.47–2.86 Å, F–Rb 8.1 per nm² at 2.64–3.07 Å", "structure": {"cell_A": [[0.0, 7.784, 0.0], [-11.167, 0.0, 0.0], [0.0, 0.0, 51.2]], "symbols": "O Rb La O O Rb La O O Rb La O O Rb La O O Rb La O O Rb La O O Rb La O O Rb La O O Rb La O O Rb La O O Rb La O O Rb La O O Rb La O O Rb La O O Rb La O O Rb La O O Rb La O O Rb La O O Rb La O O Rb La O O Rb La O F F Y Y F F F F F F Y Y F F F F F F Y Y F F F F F F Y Y F F F F F F Y Y F F F F F F Y Y F F F F F F Y Y F F F F F F Y Y F F F F F F Y Y F F F F F F Y Y F F F F F F Y Y F F F F F F Y Y F F F F F F Y Y F F F F F F Y Y F F F F F F Y Y F F F F F F Y Y F F F F F F Y Y F F F F F F Y Y F F F F", "substrate_atoms": 84, "positions_from_the_learned_potential_A": [[-5.58, 7.28, 6.73], [-3.72, 4.9, 6.52], [-3.72, 0.94, 6.84], [-5.58, 2.61, 7.02], [-3.72, 1.22, 9.17], [-5.58, 6.66, 9.46], [-5.59, 2.84, 9.39], [-7.44, 4.4, 9.67], [-5.58, 2.97, 11.88], [-3.72, 0.66, 12.12], [-3.72, 4.56, 12.12], [-5.58, 6.14, 12.36], [-3.72, 4.75, 14.57], [-5.58, 2.44, 14.81], [-5.58, 6.34, 14.81], [-7.44, 0.14, 15.05], [-5.58, 6.53, 17.26], [-3.72, 4.22, 17.5], [-3.72, 0.33, 17.5], [-5.58, 1.92, 17.74], [-3.74, 0.46, 19.9], [-5.62, 6.01, 20.17], [-5.6, 2.09, 20.2], [-7.46, 3.66, 20.45], [-5.59, 2.37, 22.53], [-7.54, 0.0, 23.12], [-7.44, 3.99, 22.87], [-5.49, 5.36, 22.81], [-1.86, 7.28, 6.73], [-11.16, 4.9, 6.52], [-0.0, 0.94, 6.84], [-1.86, 2.61, 7.02], [-11.16, 1.22, 9.17], [-1.86, 6.66, 9.46], [-1.86, 2.84, 9.39], [-3.72, 4.4, 9.67], [-1.86, 2.97, 11.88], [-0.0, 0.66, 12.12], [-0.0, 4.56, 12.12], [-1.86, 6.14, 12.36], [-0.0, 4.75, 14.57], [-1.86, 2.44, 14.81], [-1.86, 6.34, 14.81], [-3.72, 0.14, 15.05], [-1.86, 6.53, 17.26], [0.0, 4.22, 17.5], [-0.0, 0.33, 17.5], [-1.86, 1.92, 17.74], [-11.16, 0.43, 19.89], [-1.86, 5.99, 20.2], [-1.85, 2.04, 20.23], [-3.68, 3.68, 20.41], [-1.84, 2.16, 22.51], [-3.94, 0.12, 23.12], [-3.76, 3.83, 22.81], [-1.81, 4.84, 23.96], [-9.31, 7.28, 6.73], [-7.44, 4.9, 6.52], [-7.45, 0.94, 6.84], [-9.31, 2.61, 7.02], [-7.44, 1.22, 9.17], [-9.3, 6.66, 9.46], [-9.31, 2.84, 9.39], [-11.17, 4.4, 9.67], [-9.31, 2.97, 11.88], [-7.44, 0.66, 12.12], [-7.44, 4.56, 12.12], [-9.31, 6.14, 12.36], [-7.44, 4.75, 14.57], [-9.31, 2.44, 14.81], [-9.31, 6.34, 14.81], [-11.17, 0.14, 15.05], [-9.31, 6.53, 17.26], [-7.44, 4.22, 17.5], [-7.44, 0.33, 17.5], [-9.31, 1.92, 17.74], [-7.43, 0.5, 19.9], [-9.33, 5.95, 20.21], [-9.29, 2.05, 20.24], [-0.0, 3.62, 20.56], [-9.19, 2.23, 22.59], [-0.16, 7.4, 23.08], [-11.08, 3.59, 23.0], [-9.39, 5.31, 22.86], [-6.02, 3.72, 44.68], [-8.56, 1.61, 44.67], [-6.22, 5.56, 43.43], [-6.74, 2.03, 43.42], [-4.49, 1.7, 43.49], [-7.27, 7.54, 43.52], [-8.58, 1.7, 42.11], [-5.9, 3.74, 42.11], [-3.37, 3.33, 41.31], [-6.11, 1.33, 41.3], [-5.69, 7.23, 40.02], [-5.28, 3.05, 40.02], [-7.6, 3.42, 40.0], [-4.62, 5.22, 40.0], [-6.15, 1.32, 38.75], [-3.36, 3.28, 38.75], [-5.85, 3.7, 37.9], [-8.63, 1.74, 37.9], [-6.3, 5.58, 36.63], [-6.7, 1.97, 36.63], [-4.39, 1.59, 36.63], [-7.39, 7.59, 36.63], [-8.64, 1.74, 35.37], [-5.84, 3.7, 35.37], [-3.36, 3.28, 34.52], [-6.15, 1.32, 34.52], [-5.69, 7.23, 33.25], [-5.29, 3.05, 33.25], [-7.6, 3.43, 33.26], [-4.6, 5.22, 33.25], [-6.15, 1.32, 31.99], [-3.36, 3.28, 31.99], [-5.85, 3.7, 31.14], [-8.63, 1.74, 31.14], [-6.32, 5.54, 29.93], [-6.71, 1.91, 29.91], [-4.42, 1.6, 29.78], [-7.37, 7.54, 29.88], [-8.61, 1.66, 28.58], [-5.92, 3.61, 28.52], [-3.34, 3.34, 27.69], [-6.23, 1.1, 27.77], [-5.72, 7.0, 26.55], [-5.17, 2.69, 26.58], [-7.33, 3.0, 26.08], [-4.47, 5.22, 26.13], [-5.85, 0.88, 25.16], [-3.54, 2.92, 25.17], [-9.74, 6.32, 44.68], [-1.11, 4.21, 44.67], [-9.94, 0.37, 43.43], [-10.46, 4.62, 43.42], [-8.21, 4.3, 43.49], [-10.99, 2.35, 43.52], [-1.13, 4.29, 42.11], [-9.63, 6.33, 42.11], [-7.09, 5.93, 41.31], [-9.83, 3.92, 41.3], [-9.42, 2.04, 40.02], [-9.01, 5.65, 40.02], [-0.15, 6.02, 40.0], [-8.34, 0.03, 40.0], [-9.87, 3.92, 38.75], [-7.08, 5.88, 38.75], [-9.57, 6.29, 37.9], [-1.19, 4.33, 37.9], [-10.03, 0.39, 36.63], [-10.43, 4.56, 36.63], [-8.11, 4.19, 36.63], [-11.11, 2.4, 36.63], [-1.19, 4.34, 35.37], [-9.57, 6.29, 35.37], [-7.08, 5.88, 34.52], [-9.87, 3.92, 34.52], [-9.41, 2.04, 33.25], [-9.01, 5.65, 33.25], [-0.16, 6.03, 33.26], [-8.33, 0.03, 33.25], [-9.87, 3.92, 31.99], [-7.08, 5.88, 31.99], [-9.57, 6.29, 31.14], [-1.19, 4.33, 31.14], [-10.05, 0.39, 29.91], [-10.44, 4.56, 29.89], [-8.12, 4.18, 29.88], [-11.05, 2.4, 29.85], [-1.13, 4.35, 28.61], [-9.67, 6.33, 28.53], [-7.19, 5.85, 27.77], [-9.69, 3.91, 27.75], [-9.38, 2.05, 26.51], [-9.09, 5.66, 26.45], [-0.03, 6.02, 26.13], [-8.49, 0.04, 26.17], [-9.6, 3.84, 25.23], [-7.18, 5.81, 25.26], [-2.3, 1.13, 44.68], [-4.84, 6.8, 44.67], [-2.49, 2.97, 43.43], [-3.02, 7.22, 43.42], [-0.76, 6.89, 43.49], [-3.54, 4.94, 43.52], [-4.86, 6.89, 42.11], [-2.18, 1.14, 42.11], [-10.81, 0.74, 41.31], [-2.39, 6.52, 41.3], [-1.97, 4.64, 40.02], [-1.56, 0.46, 40.02], [-3.87, 0.83, 40.0], [-0.9, 2.63, 40.0], [-2.43, 6.51, 38.75], [-10.8, 0.69, 38.75], [-2.12, 1.1, 37.9], [-4.91, 6.93, 37.9], [-2.58, 2.99, 36.63], [-2.98, 7.16, 36.63], [-0.67, 6.78, 36.63], [-3.67, 4.99, 36.63], [-4.91, 6.93, 35.37], [-2.12, 1.11, 35.37], [-10.8, 0.69, 34.52], [-2.43, 6.51, 34.52], [-1.96, 4.63, 33.25], [-1.57, 0.46, 33.25], [-3.88, 0.84, 33.26], [-0.88, 2.62, 33.25], [-2.43, 6.51, 31.99], [-10.8, 0.69, 31.99], [-2.12, 1.1, 31.14], [-4.91, 6.93, 31.14], [-2.58, 3.05, 29.87], [-2.95, 7.14, 29.88], [-0.69, 6.81, 29.88], [-3.67, 4.99, 29.88], [-4.89, 6.74, 28.58], [-2.1, 1.18, 28.68], [-10.85, 0.8, 27.73], [-2.3, 6.65, 27.64], [-2.07, 4.91, 26.04], [-1.62, 0.84, 26.56], [-3.91, 0.78, 26.72], [-0.97, 2.97, 26.3], [-2.25, 7.23, 25.1], [-10.9, 1.11, 25.2]], "relaxed_positions_A": [[-5.58, 7.28, 6.73], [-3.72, 4.9, 6.52], [-3.72, 0.94, 6.84], [-5.58, 2.61, 7.02], [-3.72, 1.22, 9.17], [-5.58, 6.66, 9.46], [-5.59, 2.84, 9.39], [-7.44, 4.4, 9.67], [-5.58, 2.97, 11.88], [-3.72, 0.66, 12.12], [-3.72, 4.56, 12.12], [-5.58, 6.14, 12.36], [-3.72, 4.75, 14.57], [-5.58, 2.44, 14.81], [-5.58, 6.34, 14.81], [-7.44, 0.14, 15.05], [-5.58, 6.53, 17.26], [-3.72, 4.22, 17.5], [-3.72, 0.33, 17.5], [-5.58, 1.92, 17.74], [-3.75, 0.52, 19.94], [-5.61, 6.03, 20.11], [-5.6, 2.12, 20.18], [-7.49, 3.77, 20.5], [-5.62, 2.45, 22.56], [-7.53, 0.07, 23.13], [-7.36, 4.0, 22.89], [-5.48, 5.4, 22.72], [-1.86, 7.28, 6.73], [-11.16, 4.9, 6.52], [-0.0, 0.94, 6.84], [-1.86, 2.61, 7.02], [-11.16, 1.22, 9.17], [-1.86, 6.66, 9.46], [-1.86, 2.84, 9.39], [-3.72, 4.4, 9.67], [-1.86, 2.97, 11.88], [0.0, 0.66, 12.12], [0.0, 4.56, 12.12], [-1.86, 6.14, 12.36], [0.0, 4.75, 14.57], [-1.86, 2.44, 14.81], [-1.86, 6.34, 14.81], [-3.72, 0.14, 15.05], [-1.86, 6.53, 17.26], [0.0, 4.22, 17.5], [0.0, 0.33, 17.5], [-1.86, 1.92, 17.74], [-11.15, 0.47, 19.94], [-1.89, 5.99, 20.13], [-1.85, 2.04, 20.2], [-3.66, 3.69, 20.4], [-1.86, 2.05, 22.53], [-4.0, 0.18, 23.08], [-3.76, 3.9, 22.77], [-1.78, 4.74, 23.96], [-9.31, 7.28, 6.73], [-7.44, 4.9, 6.52], [-7.45, 0.94, 6.84], [-9.31, 2.61, 7.02], [-7.44, 1.22, 9.17], [-9.3, 6.66, 9.46], [-9.31, 2.84, 9.39], [-11.17, 4.4, 9.67], [-9.31, 2.97, 11.88], [-7.44, 0.66, 12.12], [-7.44, 4.56, 12.12], [-9.31, 6.14, 12.36], [-7.44, 4.75, 14.57], [-9.31, 2.44, 14.81], [-9.31, 6.34, 14.81], [-11.17, 0.14, 15.05], [-9.31, 6.53, 17.26], [-7.44, 4.22, 17.5], [-7.44, 0.33, 17.5], [-9.31, 1.92, 17.74], [-7.45, 0.56, 19.95], [-9.33, 6.04, 20.31], [-9.29, 2.11, 20.24], [-0.02, 3.7, 20.71], [-9.15, 2.3, 22.6], [-0.32, 7.22, 23.08], [-11.2, 3.36, 23.1], [-9.31, 5.54, 23.72], [-6.01, 3.65, 44.58], [-8.55, 1.54, 44.56], [-6.21, 5.49, 43.33], [-6.73, 1.95, 43.32], [-4.48, 1.63, 43.39], [-7.26, 7.46, 43.41], [-8.57, 1.62, 42.01], [-5.9, 3.66, 42.01], [-3.36, 3.26, 41.21], [-6.11, 1.25, 41.2], [-5.69, 7.16, 39.92], [-5.28, 2.98, 39.92], [-7.59, 3.35, 39.9], [-4.61, 5.15, 39.9], [-6.14, 1.25, 38.65], [-3.35, 3.21, 38.65], [-5.84, 3.62, 37.8], [-8.63, 1.66, 37.79], [-6.3, 5.51, 36.53], [-6.7, 1.89, 36.53], [-4.39, 1.52, 36.53], [-7.39, 7.51, 36.53], [-8.63, 1.67, 35.27], [-5.84, 3.63, 35.27], [-3.35, 3.21, 34.42], [-6.14, 1.25, 34.42], [-5.68, 7.15, 33.15], [-5.28, 2.98, 33.15], [-7.6, 3.36, 33.15], [-4.6, 5.14, 33.15], [-6.14, 1.25, 31.89], [-3.35, 3.21, 31.89], [-5.84, 3.62, 31.04], [-8.63, 1.66, 31.04], [-6.34, 5.48, 29.79], [-6.71, 1.87, 29.82], [-4.41, 1.55, 29.71], [-7.36, 7.49, 29.83], [-8.58, 1.58, 28.53], [-5.96, 3.55, 28.43], [-3.4, 3.32, 27.65], [-6.25, 1.05, 27.7], [-5.75, 6.94, 26.5], [-5.19, 2.62, 26.51], [-7.36, 2.94, 25.86], [-4.43, 5.21, 26.1], [-5.83, 0.83, 25.11], [-3.68, 2.96, 25.05], [-9.74, 6.24, 44.58], [-1.11, 4.13, 44.56], [-9.93, 0.3, 43.33], [-10.46, 4.55, 43.32], [-8.2, 4.22, 43.39], [-10.98, 2.27, 43.41], [-1.13, 4.22, 42.01], [-9.62, 6.26, 42.01], [-7.08, 5.85, 41.21], [-9.83, 3.85, 41.2], [-9.41, 1.97, 39.92], [-9.0, 5.57, 39.92], [-0.14, 5.94, 39.9], [-8.34, -0.04, 39.9], [-9.87, 3.84, 38.65], [-7.07, 5.8, 38.65], [-9.56, 6.22, 37.8], [-1.18, 4.26, 37.79], [-10.02, 0.32, 36.53], [-10.42, 4.49, 36.53], [-8.11, 4.11, 36.53], [-11.11, 2.32, 36.53], [-1.18, 4.26, 35.27], [-9.56, 6.22, 35.27], [-7.08, 5.8, 34.42], [-9.87, 3.84, 34.42], [-9.4, 1.96, 33.15], [-9.0, 5.57, 33.15], [-0.15, 5.95, 33.15], [-8.32, -0.04, 33.15], [-9.87, 3.84, 31.89], [-7.07, 5.8, 31.89], [-9.56, 6.22, 31.04], [-1.18, 4.26, 31.04], [-10.03, 0.28, 29.8], [-10.39, 4.5, 29.69], [-8.11, 4.09, 29.82], [-11.03, 2.34, 29.76], [-1.11, 4.24, 28.44], [-9.69, 6.28, 28.46], [-7.17, 5.81, 27.71], [-9.63, 3.85, 27.6], [-9.31, 1.9, 26.47], [-9.18, 5.57, 25.84], [-0.19, 6.06, 26.12], [-8.37, -0.05, 26.02], [-9.92, 3.52, 25.22], [-6.98, 5.65, 25.19], [-2.29, 1.05, 44.58], [-4.83, 6.73, 44.56], [-2.49, 2.89, 43.33], [-3.01, 7.14, 43.32], [-0.76, 6.82, 43.39], [-3.54, 4.87, 43.41], [-4.85, 6.81, 42.01], [-2.18, 1.07, 42.01], [-10.81, 0.66, 41.21], [-2.38, 6.44, 41.2], [-1.97, 4.56, 39.92], [-1.55, 0.38, 39.92], [-3.87, 0.75, 39.9], [-0.89, 2.55, 39.9], [-2.42, 6.44, 38.65], [-10.8, 0.61, 38.65], [-2.12, 1.03, 37.8], [-4.9, 6.85, 37.79], [-2.58, 2.91, 36.53], [-2.98, 7.08, 36.53], [-0.66, 6.71, 36.53], [-3.66, 4.92, 36.53], [-4.91, 6.86, 35.27], [-2.12, 1.03, 35.27], [-10.8, 0.61, 34.42], [-2.42, 6.44, 34.42], [-1.96, 4.56, 33.15], [-1.56, 0.38, 33.15], [-3.88, 0.76, 33.15], [-0.87, 2.55, 33.15], [-2.42, 6.44, 31.89], [-10.8, 0.61, 31.89], [-2.12, 1.03, 31.04], [-4.9, 6.85, 31.04], [-2.53, 2.98, 29.75], [-2.97, 7.09, 29.78], [-0.71, 6.76, 29.8], [-3.63, 4.92, 29.8], [-4.88, 6.7, 28.52], [-2.09, 1.1, 28.57], [-10.81, 0.74, 27.68], [-2.36, 6.51, 27.63], [-2.13, 4.77, 26.06], [-1.55, 0.56, 26.5], [-3.88, 0.76, 26.65], [-1.23, 2.72, 26.16], [-2.39, 7.09, 25.03], [-10.86, 0.94, 25.15]], "largest_force_eV_per_A": 0.023}, "run_times": ["structure search with the learned potential PET-MAD and D3 (228 atoms): 532 s on 16 vCPUs (AMD EPYC).", "r²SCAN+rVV10 potentials and edges of a bulk crystal in our DFT code, 2 runs (4 to 16 atoms): 5 to 8 s each on 16 vCPUs (AMD EPYC).", "HSE06 band edges of a bulk crystal in our DFT code, 2 runs (4 to 16 atoms): 8 to 9 s each on 16 vCPUs (AMD EPYC, Intel Xeon).", "r²SCAN+rVV10 relaxation of a slab in our DFT code, 4 runs (84 to 228 atoms): 97 to 3,557 s each on 16 vCPUs (Intel Xeon).", "r²SCAN+rVV10 single point of a slab in our DFT code, 3 runs (84 to 228 atoms): 77 to 517 s each on 16 vCPUs (Intel Xeon)."]}